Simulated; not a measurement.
{"title": "Ordered monolayers of R–PO(OH)₂ (R = 1H,1H,2H,2H-perfluorohexyl) on bare Cu(100)", "method": "Plane-wave PAW DFT in VASP 6.6.1, at 0 K with no vibrations. rev-vdW-DF2 relaxed the structures, and r²SCAN+rVV10, optB88-vdW and BEEF-vdW are single points on those. The three vdW-DFs use VASP's recommended PAW datasets at 500 eV, and r²SCAN+rVV10 harder ones at 600 eV. The single points have real-space projectors, a dipole correction and on a metal a finer mesh of k-points than the relaxations. Smearing is Gaussian, of 0.15 eV on a metal and otherwise 0.03, and energies are extrapolated to none. At each density, rigid molecules with extended chains were packed from random starts, the learned potential PET-MAD-S with D3 relaxed and varied the best of those, and DFT relaxed the lowest few. The free molecule is the lowest of up to four conformers, with its chain extended. A second search on the potential began from the lowest arrangements of the heads and their protons that it had found with ethyl tails.", "known_errors": "This kind of calculation missed our marks against measured monolayers, each of which was compared at its measured density, or else at the one with the lowest energy per molecule. For 33 layers the change of work function was off by 0.5 to 0.6 eV (69 to 87%, by the functional), mostly too negative, which is about as poor as guessing one value. Only 8 of those were measured from a clean face, and there rev-vdW-DF2 was off by 0.4 eV (56%). The tilts of 22 were off by 23° (109%), mostly too large. The thicknesses of 13 were off by 18%, and the densities of 18 by 19%, both mostly too small. The energies are unchecked. A second, harder search of 55 random layers found a packing over 0.1 eV lower for 3 of them, by up to 0.3 eV (16%). It moved their changes of work function, which depend strongly on the packing, by about 0.14 eV (12%) on average, and by up to 1.6 eV. Finer k-points moved 16 layers' energies by at most 0.02 eV (0.3% on average). The layer is a perfect crystal with at most three molecules in its cell, on a flat face. So small a cell can space the heads unevenly, which overstates a layer's crowding. A real layer has disordered chains, domains and pinholes, and may rebuild the face, as thiolates do on Cu, Ag and Au by binding adatoms. The search started from the stated form of the head, with acidic protons free to move, so another form may be lower. No barrier to forming the layer, or to its falling apart, was calculated. The energies leave out the entropy that a gas loses on binding, and any solvent, so they don't by themselves say which density forms. ", "face": {"name": "bare Cu(100)", "made": "The slab was cut from the bulk crystal, with 4 atomic layers. The lowest 2 are held at the bulk's places. It keeps the lattice constants of r²SCAN+rVV10, and was relaxed again in each layer's own cell."}, "molecule": {"formula": "C₆H₆F₉O₃P", "smiles": "OP(=O)(O)CCC(F)(F)C(F)(F)C(F)(F)C(F)(F)F", "R": "1H,1H,2H,2H-perfluorohexyl"}, "equation": "R–PO(OH)₂ → RPO₃H* + ½ H₂", "notation": "* marks what is on the face, and a negative energy is downhill from the clean face and the gas. A tilt is from the face's normal, and the thickness runs from the clean face's highest atom to each molecule's highest, both other than H, and is averaged over the cell's molecules. The change of work function is that of the vacuum level over the face, against that under the slab.", "layers": [{"molecules_per_nm²": 3.16, "area_per_molecule_Å²": 31.7, "molecules_in_the_cell": 1, "k_points": "7×7", "energy_of_the_equation_per_molecule_eV": {"rev-vdW-DF2": -1.86, "r²SCAN+rVV10": -2.32, "optB88-vdW": -2.24, "BEEF-vdW": -1.56}, "energy_per_area_in_rev-vdW-DF2_eV_per_nm²": -5.9, "change_of_work_function_eV": {"rev-vdW-DF2": -0.38, "r²SCAN+rVV10": -0.42, "optB88-vdW": -0.38, "BEEF-vdW": -0.22}, "work_function_of_the_clean_slab_eV": {"rev-vdW-DF2": 4.81, "r²SCAN+rVV10": 4.66, "optB88-vdW": 4.87, "BEEF-vdW": 4.73}, "tilt_of_each_tail_degrees": [39], "thickness_Å": 9.6, "gauche_bonds_within_the_cell's_tails": 0, "each_molecule's_bonds_to_the_face_Å": ["O–Cu 2.14, O–Cu 2.14, O–Cu 2.20, O–Cu 2.21"], "packings_relaxed_with_the_potential": 227, "DFT's_other_packings_above_it_eV_per_molecule": [0.05, 0.07]}, {"molecules_per_nm²": 2.63, "area_per_molecule_Å²": 38.0, "molecules_in_the_cell": 1, "k_points": "6×8", "energy_of_the_equation_per_molecule_eV": {"rev-vdW-DF2": -1.88, "r²SCAN+rVV10": -2.34, "optB88-vdW": -2.21, "BEEF-vdW": -1.53}, "energy_per_area_in_rev-vdW-DF2_eV_per_nm²": -4.9, "change_of_work_function_eV": {"rev-vdW-DF2": -0.67, "r²SCAN+rVV10": -0.71, "optB88-vdW": -0.64, "BEEF-vdW": -0.53}, "work_function_of_the_clean_slab_eV": {"rev-vdW-DF2": 4.81, "r²SCAN+rVV10": 4.67, "optB88-vdW": 4.84, "BEEF-vdW": 4.73}, "tilt_of_each_tail_degrees": [46], "thickness_Å": 9.0, "gauche_bonds_within_the_cell's_tails": 0, "each_molecule's_bonds_to_the_face_Å": ["O–Cu 2.11, O–Cu 2.13, O–Cu 2.16, O–Cu 2.20"], "packings_relaxed_with_the_potential": 234, "DFT's_other_packings_above_it_eV_per_molecule": [0.0, 0.04, 0.05]}, {"molecules_per_nm²": 2.25, "area_per_molecule_Å²": 44.4, "molecules_in_the_cell": 1, "k_points": "5×7", "energy_of_the_equation_per_molecule_eV": {"rev-vdW-DF2": -1.82, "r²SCAN+rVV10": -2.28, "optB88-vdW": -2.15, "BEEF-vdW": -1.48}, "energy_per_area_in_rev-vdW-DF2_eV_per_nm²": -4.1, "change_of_work_function_eV": {"rev-vdW-DF2": -0.74, "r²SCAN+rVV10": -0.77, "optB88-vdW": -0.7, "BEEF-vdW": -0.61}, "work_function_of_the_clean_slab_eV": {"rev-vdW-DF2": 4.81, "r²SCAN+rVV10": 4.65, "optB88-vdW": 4.83, "BEEF-vdW": 4.73}, "tilt_of_each_tail_degrees": [56], "thickness_Å": 8.3, "gauche_bonds_within_the_cell's_tails": 0, "each_molecule's_bonds_to_the_face_Å": ["O–Cu 2.14, O–Cu 2.14, O–Cu 2.16, O–Cu 2.17"], "packings_relaxed_with_the_potential": 236, "DFT's_other_packings_above_it_eV_per_molecule": [0.05, 0.06]}], "between_the_densities": {"molecules_per_nm²_with_the_lowest_energy_per_molecule": {"rev-vdW-DF2": 2.63, "r²SCAN+rVV10": 2.63, "optB88-vdW": 3.16, "BEEF-vdW": 3.16}, "one_density_is_within_0.05_eV_of_the_lowest_in_every_method": true, "energy_of_each_added_molecule_eV": {"from 2.25 to 2.63 per nm²": {"rev-vdW-DF2": -2.3, "r²SCAN+rVV10": -2.7, "optB88-vdW": -2.6, "BEEF-vdW": -1.9}, "from 2.63 to 3.16 per nm²": {"rev-vdW-DF2": -1.8, "r²SCAN+rVV10": -2.2, "optB88-vdW": -2.4, "BEEF-vdW": -1.7}}, "note": "An added molecule's energy is a small difference between two layers, which magnifies their errors several times."}, "structure_of_one_layer": {"molecules_per_nm²": 3.16, "cell_Å": [[-5.035, 2.518, 0.0], [-2.518, -5.035, 0.0], [0.0, 0.0, 36.0]], "atoms_Å": ["Cu -3.78 -1.26 1.00 held", "Cu -2.52 0.00 2.78 held", "Cu -3.78 -3.78 4.62", "Cu -2.47 -2.49 6.43", "Cu -3.78 1.26 1.00 held", "Cu -5.04 -2.52 2.78 held", "Cu -3.76 -1.28 4.64", "Cu -2.56 -0.02 6.46", "Cu -1.26 -1.26 1.00 held", "Cu 0.00 0.00 2.78 held", "Cu -6.30 -1.27 4.61", "Cu -5.03 0.00 6.34", "Cu -3.78 -3.78 1.00 held", "Cu -2.52 -2.52 2.78 held", "Cu -1.27 -1.24 4.64", "Cu -0.01 -0.03 6.43", "Cu -6.29 -1.26 1.00 held", "Cu -5.04 0.00 2.78 held", "Cu -3.77 1.27 4.61", "Cu -5.03 -2.49 6.41", "O -2.56 1.24 8.19", "P -1.26 1.39 9.00", "O 0.04 1.30 8.18", "O -1.21 0.30 10.18", "C -1.31 2.95 9.91", "C -2.36 2.96 11.03", "C -2.35 4.30 11.72", "F -1.08 4.65 12.14", "F -2.75 5.30 10.82", "C -3.31 4.38 12.95", "F -4.59 4.30 12.47", "F -3.08 3.29 13.74", "C -3.20 5.65 13.85", "F -1.94 5.73 14.38", "F -3.42 6.75 13.07", "C -4.19 5.72 15.06", "F -4.05 6.92 15.66", "F -5.47 5.58 14.66", "F -3.90 4.75 15.96", "H -0.71 -0.51 9.96", "H -0.30 3.12 10.32", "H -1.51 3.74 9.16", "H -3.37 2.79 10.63", "H -2.15 2.18 11.77"]}, "run_times": ["rev-vdW-DF2 relaxation of a molecule in VASP, with the learned potential PET-MAD-S choosing the steps, 4 runs (25 atoms): 534 to 1,368 s each on 32 vCPUs (AMD EPYC, Intel Xeon).", "single points of a molecule in VASP, in rev-vdW-DF2, optB88-vdW, BEEF-vdW (25 atoms): 725 s on 32 vCPUs (AMD EPYC).", "single points of a molecule in VASP, in r²SCAN+rVV10 (25 atoms): 370 s on 32 vCPUs (AMD EPYC).", "rev-vdW-DF2 relaxation of a molecule in VASP, with the learned potential PET-MAD-S choosing the steps (2 atoms): 160 s on 8 vCPUs (AMD EPYC).", "single points of a molecule in VASP, in rev-vdW-DF2, optB88-vdW, BEEF-vdW (2 atoms): 206 s on 8 vCPUs (AMD EPYC).", "single points of a molecule in VASP, in r²SCAN+rVV10 (2 atoms): 183 s on 8 vCPUs (AMD EPYC).", "search over packings with the learned potential PET-MAD-S and D3, 18 runs (32 to 52 atoms): 164 to 571 s each on 16 vCPUs (AMD EPYC, Intel Xeon).", "rev-vdW-DF2 relaxation in VASP, with the learned potential PET-MAD-S choosing the steps, 15 runs (20 to 48 atoms): 611 to 3,277 s each on 16 vCPUs (AMD EPYC, Intel Xeon).", "single points in VASP, in rev-vdW-DF2, optB88-vdW, BEEF-vdW, 9 runs (20 to 48 atoms): 1,402 to 3,663 s each on 16 vCPUs (AMD EPYC, Intel Xeon).", "single points in VASP, in r²SCAN+rVV10, 6 runs (20 to 52 atoms): 721 to 2,190 s each on 32 vCPUs (AMD EPYC, Intel Xeon).", "single points in VASP, in rev-vdW-DF2, with spin, 2 runs (44 to 48 atoms): 938 to 1,127 s each on 16 vCPUs (AMD EPYC).", "rev-vdW-DF2 relaxation in VASP, with the learned potential PET-MAD-S choosing the steps, 3 runs (52 atoms): 1,330 to 2,207 s each on 32 vCPUs (Intel Xeon).", "single points in VASP, in rev-vdW-DF2, optB88-vdW, BEEF-vdW (52 atoms): 2,155 s on 32 vCPUs (AMD EPYC).", "single points in VASP, in rev-vdW-DF2, with spin (52 atoms): 649 s on 32 vCPUs (Intel Xeon)."]}